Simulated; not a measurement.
{"material": "R3c BiFeO₃(11-20) on F-43m SiGe(110)", "family": "junctions of semiconductors and insulators", "design": {"substrate": "SiGe", "film": "BiFeO3", "fit": 1}, "method": "One abrupt interface between two stoichiometric slabs in vacuum, at 0 K, with the film strained to the substrate. Indices are on the axes of each space group's standard setting. Each crystal was relaxed beforehand in r²SCAN+rVV10 in VASP. The learned potential PET-MAD ranked its faces and endings, and with D3 chose the arrangement, and but for magnetic metals and some other magnets set the film's thinning and inner displacements and each slab's far face, which DFT holds as they are. r²SCAN+rVV10 in our DFT code (PAW, 480 eV, dipole correction) relaxed up to 6 Å on each side of the interface, and the same atoms of each slab alone, for up to three pairs of endings. The values are those of the pair with the highest work of separation less the cost of its two cuts, which is the potential's less what the bare slabs gain in DFT. That pair's bare film is then compared, by its shape, with a table, made once beforehand, of the substrates that this library's calculations relaxed for the same cut of its face. Here the most like of them lies clearly above the lowest in a cell that tiles this one, of those with no more paired anions. So the film is also started from that lowest slab, strained to fit, and relaxed and run in the same way as the search's. It ends 0.15 J/m² lower, so the work of separation, the film's bare levels and the dipole are that film's. The field that carries the film's band edges to the interface in the joined cell is still fitted with the search's own film. Band edges are those of the unstrained bulk crystals in HSE06, plus any spin–orbit shift, lined up by the atoms' potentials in each slab's middle, and followed to the interface along any field there. The spin–orbit shifts of SiGe are from r²SCAN in VASP. A bare slab's levels follow its field only until a band edge reaches the Fermi level, but the dipole follows it all the way, as the joined cell's levels do.", "check_against_measurements": {"summary": "The valence offsets were compared with published measurements on 103 pairs, whatever face was measured, and the conduction offsets on 40, many of them derived from measured gaps. They were 0.91 and 0.93 eV off (root mean square). Half of the valence offsets were within 0.38 eV, but 19 missed by over 1 eV, and the worst by 3.9 eV. Sorted afterwards, those with a face that is said to be made neutral by a partly filled plane, or with a warning of a field, did no better than predicting no change, and those with a gap of over 6 eV were about 1.2 eV off. The work and the dipole are unchecked. About a fifth of the library was added after this comparison: most of its magnets, ordered alloys and semimetals, every crystal of over 24 atoms, and those with Pr, Nd or a noble gas.", "properties": {"valence offset": {"bar": "missed, with a mean error in a change of 0.92 eV, against a bar of 0.35 and 1.76 for predicting no change", "least_change_taken_as_resolved": "0.95 eV"}, "conduction offset": {"bar": "missed, with a mean error in a change of 0.70 eV, against a bar of 0.35 and 1.42 for predicting no change", "least_change_taken_as_resolved": "0.95 eV"}}}, "known_limit": "Our DFT code often warns that a k-mesh, which is shifted off Γ, lacks the crystal's symmetry. For 107 bulk crystals with that warning, the HSE06 gaps were within 0.1 eV of VASP's. Its effect on the slabs is untested.", "warnings": ["HSE06 can miss a magnet's gap by over 1 eV. It makes those of iron(III)'s and chromium(III)'s oxides too wide, and those of manganese(II)'s compounds too narrow.", "Nothing tests how far the two crystals would react in time, or whether this interface could be grown. Other faces, endings or oxygen contents can give very different values."], "caution": "Some of these results are doubtful; see the notes after them.", "substrate": {"formula": "SiGe", "space_group": "F-43m", "lattice_lengths_A": [5.53, 5.53, 5.53], "face": "(110)", "cells_in_the_ending": 1, "outer_planes_before_relaxing": "SiGe, SiGe at 2.0 Å", "on_the_relaxed_bare_face": "each element's outermost atom lies at a depth of 0.0 Å for Ge and 0.8 Å for Si", "hse06_gap_eV": 1.01, "r2scan_rvv10_gap_without_spin_orbit_coupling_eV": 0.72, "spin_orbit_coupling_included": true, "bare_ionisation_energy_eV": 5.16, "bare_electron_affinity_eV": 4.15}, "film": {"formula": "BiFeO3", "space_group": "R3c", "lattice_lengths_A": [5.558, 5.558, 13.717], "face": "(11-20)", "cells_in_the_ending": 1, "outer_planes_before_relaxing": "O, O at 0.4 Å, O at 1.1 Å, Bi₂Fe₂ at 1.5 Å (the cut goes through a plane of O₃, and leaves it partly filled, with O)", "on_the_relaxed_bare_face": "each element's outermost atom lies at a depth of 0.0 Å for O, 0.7 Å for Bi and 1.3 Å for Fe", "space_group_note": "The group is that without the spins. The cell was relaxed in a magnetic order of lower symmetry.", "note": "The lattice lengths are the unstrained crystal's, and the bare levels the strained film's.", "hse06_gap_eV": 3.37, "r2scan_rvv10_gap_without_spin_orbit_coupling_eV": 1.89, "spin_orbit_coupling_included": false, "bare_ionisation_energy_eV": 6.36, "bare_electron_affinity_eV": 2.98}, "fit": "1 cell of BiFeO₃(11-20) on 2 of SiGe(110), with [1-10-1] along [001], in 43.3 Å² and 122 atoms; the film is strained by −0.5% and −1.2% in the plane and +0.6% along its normal", "values": {"valence_offset_eV": -2.69, "conduction_offset_eV": -0.33, "work_of_separation_J_per_m2": 2.48, "shortest_distance_across_A": 1.66, "interface_dipole_eV": -1.43, "alignment": "staggered (type II), with the lower conduction edge in BiFeO₃ and the higher valence edge in SiGe"}, "standard_errors": {"valence_offset_eV": 0.2, "conduction_offset_eV": 0.2, "interface_dipole_eV": 0.2}, "definitions": {"valence_offset_eV": "The film's valence edge less the substrate's.", "conduction_offset_eV": "The film's conduction edge less the substrate's.", "work_of_separation_J_per_m2": "The energy to part the interface into two relaxed slabs, with the film still strained.", "shortest_distance_across_A": "The shortest distance between an atom of the substrate and one of the film.", "interface_dipole_eV": "How far joining raises the film's levels against the substrate's, from where a common vacuum level puts them.", "standard_errors": "Rough allowances for tied endings, a field in a slab, charge in r²SCAN's bands or a semimetal's gap on the k-mesh. They aren't statistical, and leave out the method's own error."}, "search": ["the learned potential PET-MAD, with D3's dispersion, relaxed 48 placings of 3 pairs of endings, and has a work of separation of 2.31 J/m² for this one, against its own bare slabs", "SiGe ends, before relaxing and in one cell of its face, in SiGe, SiGe at 2.0 Å", "BiFeO₃ ends, before relaxing and in one cell of its face, in O, O at 0.4 Å, O at 1.1 Å, Bi₂Fe₂ at 1.5 Å (the cut goes through a plane of O₃, and leaves it partly filled, with O)", "the far face of SiGe, away from the interface, is capped with hydrogen, which the count of atoms includes", "the potential has no spin, and was given Ga in place of Fe"], "other_endings": ["with BiFeO₃ ending in O, O at 0.4 Å, O at 1.3 Å, Bi₂Fe₂ at 1.7 Å (the cut goes through a plane of O₂, and leaves it partly filled, with O), the search's own cells rank 0.15 J/m² behind in the same DFT, and that pair was taken no further", "with BiFeO₃ ending in O₂, O at 0.9 Å, Bi₂Fe₂ at 1.3 Å, O at 1.7 Å (the cut goes through a plane of O₃, and leaves it partly filled, with O₂), the search's own cells rank 0.37 J/m² behind in the same DFT, and that pair was taken no further"], "bonding": "shortest distance across 1.66 Å (O–Si, the film's atom first); contacts within 1.17 times their covalent radii and 0.7 Å of both atoms' shortest: O–Si 4.6 per nm² at 1.66 Å, Bi–Ge 4.6 per nm² at 2.84–2.87 Å", "magnetism": ["bulk BiFeO₃ is antiferromagnetic, with 4.0 µB on Fe, which came lowest from 6 collinear starts in VASP's r²SCAN before it was relaxed, by 89 meV for each magnetic atom; longer and non-collinear orders weren't tried, and the real crystal's may differ", "in our DFT code's spheres, which differ from VASP's, its magnetic atoms nearest the interface have 3.6 µB on Fe, against 3.5 to 3.6 µB on Fe at the bare face; inside the slab they have 3.7 µB on Fe", "BiFeO₃'s cells are counted as magnetic ones, and its slab's moments needn't cancel", "BiFeO₃'s edges leave out spin–orbit coupling", "with spins started as in the bulk, the joined cell has 0.0 µB, and its parts 0.0"], "moments_of_the_structures_atoms_bohr_magnetons": [0.0, 0.0, 0.0, -0.0, 0.0, 0.0, 0.0, -0.0, -0.0, 0.0, 0.0, -0.0, -0.0, 0.0, 0.0, -0.0, -0.0, 0.0, -0.0, -0.0, -0.0, 0.0, 0.0, -0.0, -0.0, 0.0, 0.0, 0.0, 0.0, 0.0, 0.0, 0.0, 0.0, 0.0, 0.0, 0.0, 0.0, 0.0, 0.0, 0.0, 0.0, 0.0, 0.0, 0.0, 0.0, 0.0, 0.0, 0.0, -0.0, 0.0, 0.0, 0.0, -0.18, 0.09, -0.06, 0.0, -0.0, 3.6, -3.5, 0.1, -0.01, 0.07, 0.03, -0.05, -0.07, -0.0, 0.0, 3.68, -3.69, 0.05, 0.05, 0.06, -0.08, -0.05, -0.06, -0.0, 0.0, 3.71, -3.71, 0.06, 0.06, 0.07, -0.07, -0.05, -0.06, -0.0, 0.0, 3.71, -3.71, 0.06, 0.05, 0.06, -0.07, -0.06, -0.06, -0.0, 0.0, 3.72, -3.72, 0.05, 0.03, 0.08, -0.04, -0.07, -0.01, 0.0, 0.0, 3.71, -3.7, 0.03, 0.03, -0.05, -0.04, 0.07, -0.01, 0.0, -0.0, 3.56, -3.59, -0.0, -0.11, 0.1], "structure": {"cell_A": [[0.0, 5.53, 0.0], [-7.821, 0.0, 0.0], [0.0, 0.0, 57.6]], "symbols": "Ge Si Ge Si Ge Si Ge Si Ge Si Ge Si Ge Si Ge Si Ge Si Ge Si Ge Si Ge Si H H Ge Si Ge Si Ge Si Ge Si Ge Si Ge Si Ge Si Ge Si Ge Si Ge Si Ge Si Ge Si H H O O O Bi Bi Fe Fe O O O O O O Bi Bi Fe Fe O O O O O O Bi Bi Fe Fe O O O O O O Bi Bi Fe Fe O O O O O O Bi Bi Fe Fe O O O O O O Bi Bi Fe Fe O O O O O O Bi Bi Fe Fe O O O", "substrate_atoms": 52, "positions_from_the_learned_potential_A": [[-1.95, 2.75, 8.26], [-7.81, 1.4, 8.25], [-3.9, 0.0, 10.18], [-1.95, 4.15, 10.18], [-1.95, 2.77, 12.14], [-3.91, 1.38, 12.13], [-3.91, 0.0, 14.09], [-1.96, 4.15, 14.09], [-1.96, 2.77, 16.05], [-3.91, 1.38, 16.05], [-3.91, 5.53, 18.0], [-1.96, 4.15, 18.0], [-1.96, 2.77, 19.96], [-3.91, 1.38, 19.96], [-3.91, 0.0, 21.91], [-1.96, 4.15, 21.91], [-1.96, 2.77, 23.87], [-3.91, 1.38, 23.87], [-3.92, 0.01, 25.83], [-1.97, 4.14, 25.83], [-1.98, 2.74, 27.77], [-3.92, 1.32, 27.85], [-3.9, 0.09, 29.89], [-1.97, 4.15, 29.71], [-1.95, 3.64, 7.01], [-7.81, 0.52, 7.04], [-5.86, 2.75, 8.26], [-3.9, 1.4, 8.25], [-7.81, 0.0, 10.18], [-5.86, 4.15, 10.18], [-5.86, 2.77, 12.14], [-7.82, 1.38, 12.13], [0.0, 0.0, 14.09], [-5.87, 4.15, 14.09], [-5.87, 2.77, 16.05], [0.0, 1.38, 16.05], [0.0, 5.53, 18.0], [-5.87, 4.15, 18.0], [-5.87, 2.77, 19.96], [0.0, 1.38, 19.96], [0.0, 0.0, 21.91], [-5.87, 4.15, 21.91], [-5.87, 2.77, 23.87], [0.0, 1.38, 23.87], [-7.82, 5.52, 25.81], [-5.86, 4.14, 25.84], [-5.84, 2.76, 27.8], [-0.0, 1.41, 27.74], [-0.03, 0.01, 29.62], [-5.83, 4.21, 29.72], [-5.86, 3.64, 7.01], [-3.9, 0.52, 7.04], [-1.35, 3.49, 50.59], [-5.9, 2.8, 50.24], [-3.84, 4.22, 49.61], [-4.05, 1.96, 49.33], [-0.06, 2.21, 49.57], [-5.66, 4.31, 48.98], [-2.04, 4.3, 49.1], [-7.5, 4.16, 48.68], [-2.1, 2.67, 48.07], [-5.25, 0.34, 47.98], [-5.13, 2.96, 47.67], [-1.9, 5.45, 47.64], [-7.62, 1.39, 46.81], [-0.02, 4.7, 46.43], [-3.85, 4.7, 46.35], [-1.8, 1.66, 46.49], [-5.74, 1.62, 46.45], [-3.68, 1.37, 46.03], [-5.79, 5.45, 45.32], [-1.44, 3.0, 45.15], [-1.43, 0.22, 44.98], [-5.81, 2.7, 44.83], [-3.72, 4.15, 44.05], [-3.99, 1.91, 43.69], [-0.08, 1.91, 43.68], [-5.76, 4.41, 43.69], [-1.84, 4.41, 43.67], [-7.63, 4.15, 43.31], [-1.9, 2.7, 42.54], [-5.34, 0.22, 42.39], [-5.34, 2.99, 42.18], [-1.9, 5.46, 42.03], [-7.63, 1.39, 41.26], [-0.08, 4.68, 40.89], [-3.99, 4.67, 40.88], [-1.85, 1.64, 40.9], [-5.76, 1.64, 40.88], [-3.72, 1.39, 40.52], [-5.81, 5.46, 39.74], [-1.43, 2.99, 39.59], [-1.43, 0.22, 39.39], [-5.81, 2.7, 39.23], [-3.72, 4.15, 38.46], [-3.99, 1.91, 38.09], [-0.08, 1.91, 38.09], [-5.76, 4.41, 38.1], [-1.84, 4.41, 38.08], [-7.63, 4.15, 37.72], [-1.9, 2.7, 36.95], [-5.43, 0.23, 36.71], [-5.37, 2.97, 36.63], [-1.84, 5.42, 36.39], [-7.74, 1.35, 35.43], [-7.82, 4.6, 35.42], [-3.94, 4.61, 35.26], [-1.79, 1.78, 35.31], [-5.81, 1.62, 35.33], [-3.58, 1.41, 34.92], [-5.51, 0.13, 33.97], [-1.58, 3.4, 34.3], [-1.98, 0.71, 32.85], [-5.8, 2.81, 33.91], [-3.74, 4.04, 32.86], [-4.02, 1.74, 32.64], [-0.12, 1.45, 31.97], [-5.91, 4.25, 32.77], [-1.84, 4.34, 32.68], [-7.71, 4.85, 32.76], [-1.75, 3.26, 31.12], [-5.89, 3.33, 31.13]], "relaxed_positions_A": [[-1.95, 2.75, 8.26], [-7.81, 1.4, 8.25], [-3.9, 0.0, 10.18], [-1.95, 4.15, 10.18], [-1.95, 2.77, 12.14], [-3.91, 1.38, 12.13], [-3.91, 0.0, 14.09], [-1.96, 4.15, 14.09], [-1.96, 2.77, 16.05], [-3.91, 1.38, 16.05], [-3.91, 5.53, 18.0], [-1.96, 4.15, 18.0], [-1.96, 2.77, 19.96], [-3.91, 1.38, 19.96], [-3.91, 0.0, 21.91], [-1.96, 4.15, 21.91], [-1.96, 2.77, 23.87], [-3.91, 1.38, 23.87], [-3.9, -0.0, 25.83], [-1.94, 4.14, 25.84], [-1.93, 2.75, 27.8], [-3.88, 1.37, 27.81], [-3.87, 0.01, 29.78], [-1.92, 4.13, 29.76], [-1.95, 3.64, 7.01], [-7.81, 0.52, 7.04], [-5.86, 2.75, 8.26], [-3.9, 1.4, 8.25], [-7.81, 0.0, 10.18], [-5.86, 4.15, 10.18], [-5.86, 2.77, 12.14], [-7.82, 1.38, 12.13], [0.0, 0.0, 14.09], [-5.87, 4.15, 14.09], [-5.87, 2.77, 16.05], [0.0, 1.38, 16.05], [0.0, 5.53, 18.0], [-5.87, 4.15, 18.0], [-5.87, 2.77, 19.96], [0.0, 1.38, 19.96], [0.0, 0.0, 21.91], [-5.87, 4.15, 21.91], [-5.87, 2.77, 23.87], [0.0, 1.38, 23.87], [-7.81, 5.53, 25.83], [-5.85, 4.14, 25.83], [-5.84, 2.75, 27.79], [0.02, 1.37, 27.79], [0.04, -0.0, 29.74], [-5.82, 4.13, 29.74], [-5.86, 3.64, 7.01], [-3.9, 0.52, 7.04], [-1.4, 3.34, 50.53], [-5.95, 2.65, 50.18], [-3.89, 4.07, 49.55], [-4.1, 1.81, 49.28], [-0.11, 2.05, 49.52], [-5.71, 4.16, 48.93], [-2.09, 4.15, 49.04], [-7.55, 4.01, 48.62], [-2.15, 2.51, 48.01], [-5.3, 0.18, 47.92], [-5.19, 2.81, 47.61], [-1.95, 5.3, 47.59], [-7.68, 1.24, 46.75], [-0.08, 4.55, 46.37], [-3.9, 4.55, 46.29], [-1.85, 1.51, 46.43], [-5.79, 1.47, 46.4], [-3.73, 1.22, 45.97], [-5.84, 5.3, 45.26], [-1.49, 2.85, 45.1], [-1.48, 0.07, 44.92], [-5.86, 2.54, 44.77], [-3.77, 4.0, 43.99], [-4.05, 1.76, 43.63], [-0.14, 1.76, 43.62], [-5.81, 4.26, 43.63], [-1.9, 4.26, 43.62], [-7.68, 4.0, 43.25], [-1.95, 2.54, 42.48], [-5.39, 0.07, 42.33], [-5.39, 2.84, 42.12], [-1.95, 5.31, 41.97], [-7.68, 1.24, 41.2], [-0.13, 4.52, 40.83], [-4.05, 4.52, 40.83], [-1.9, 1.49, 40.84], [-5.81, 1.49, 40.82], [-3.77, 1.24, 40.46], [-5.86, 5.31, 39.69], [-1.48, 2.84, 39.53], [-1.48, 0.07, 39.33], [-5.86, 2.54, 39.18], [-3.77, 4.0, 38.4], [-4.05, 1.76, 38.04], [-0.14, 1.76, 38.03], [-5.81, 4.26, 38.04], [-1.9, 4.26, 38.03], [-7.68, 4.0, 37.66], [-1.95, 2.54, 36.89], [-5.62, -0.01, 36.54], [-5.38, 2.78, 36.68], [-1.88, 5.36, 36.37], [-7.71, 1.33, 35.35], [-7.78, 4.59, 35.39], [-3.88, 4.53, 35.28], [-1.89, 1.64, 35.14], [-5.75, 1.67, 35.13], [-3.79, 1.23, 35.03], [-5.81, 0.77, 33.23], [-1.8, 3.37, 34.31], [-1.83, 0.79, 33.19], [-5.78, 3.37, 34.24], [-3.82, 4.72, 32.92], [-3.83, 1.44, 32.26], [0.08, 1.46, 32.17], [-5.82, 4.37, 32.7], [-1.84, 4.36, 32.73], [-7.74, 4.73, 32.8], [-1.9, 3.23, 31.16], [-5.79, 3.23, 31.14]], "largest_force_eV_per_A": 0.073}, "notes_on_the_results": {"warnings": ["Alone, the slab of SiGe has states deep in its gap, as a face that isn't fully reconstructed does. Its bare levels, the dipole and the work may therefore be far from a real surface's, and so may the line-up where the crystals hardly bond.", "BiFeO₃'s bare levels, and so the dipole, are those of its partly filled plane, and may be far from a real surface's. So may the line-up, where the crystals hardly bond.", "In r²SCAN's narrower gaps the two crystals' bands overlap, so charge that passes between them may make the offsets too small.", "The joined cell has rearranged, moving an atom of O in BiFeO₃ by 1.3 Å, and another search could end elsewhere.", "The crystals have begun to react or mix, and the values include that. These atoms have lost at least half of their shortest bonds to their own crystal, and are bonded to the other: 2 O of BiFeO₃ (from Bi to Si).", "Alone, the slab of BiFeO₃ has rearranged, moving an atom of O by 2.6 Å. Its bare levels are that slab's, and the work is measured against it.", "The joined cell is the search's own, and wasn't started again from the lower bare film, so it may not be the lowest. A lower one would have a higher work, and could have another line-up and dipole.", "The comparison with measurements had each search's own bare slabs and joined cell, so it doesn't test a work that is found this way."]}, "run_times": ["structure search with the learned potential PET-MAD and D3 (122 atoms): 354 s on 16 vCPUs (Intel Xeon).", "r²SCAN+rVV10 potentials and edges of a bulk crystal in our DFT code, 2 runs (2 to 10 atoms): 3 to 40 s each on 16 vCPUs (AMD EPYC).", "HSE06 band edges of a bulk crystal in our DFT code, 2 runs (2 to 10 atoms): 4 to 28 s each on 16 vCPUs (AMD EPYC).", "r²SCAN+rVV10 relaxation of a slab in our DFT code, 7 runs (52 to 122 atoms): 41 to 2,164 s each on 16 vCPUs (AMD EPYC, Intel Xeon).", "r²SCAN+rVV10 single point of a slab in our DFT code, 3 runs (122 atoms): 142 to 221 s each on 60 vCPUs (AMD EPYC, Intel Xeon).", "r²SCAN+rVV10 single point of a slab in our DFT code, 4 runs (52 to 70 atoms): 28 to 133 s each on 16 vCPUs (AMD EPYC).", "r²SCAN+rVV10 relaxation of the film that starts from the table's slab in our DFT code (70 atoms): 195 s on 16 vCPUs (Intel Xeon).", "r²SCAN+rVV10 single point of the film that starts from the table's slab in our DFT code (70 atoms): 198 s on 16 vCPUs (Intel Xeon).", "HSE06 band edges of SiGe, at listed points and over the zone, in our DFT code (2 atoms): 6 s on 16 vCPUs (AMD EPYC).", "HSE06 band edges of BiFeO₃, at listed points and over the zone, in our DFT code (10 atoms): 37 s on 16 vCPUs (Intel Xeon)."]}